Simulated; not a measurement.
{"film": "amorphous In–Zn oxide (In:Zn = 5:1)", "defect": "one H in an oxygen vacancy", "series": "Single H atoms in oxygen vacancies in amorphous In–Zn oxide (In:Zn = 5:1), from site to site", "method": "Plane-wave PAW DFT in our DFT code, at the one k-point (¼, ¼, ¼) and at the film's own fixed lattice. r²SCAN found the structures, with the middle of a smooth cutoff at 330 eV in the searches and then at 540 eV. HSE06, DD-PBE0 and HISS are single points at those structures, at 510 eV. DD-PBE0 has 1/ε∞ = 0.244 of exact exchange, by the film's calculated ε∞, and HISS is a double range-separated hybrid. An even number of electrons was relaxed without spin, and then tested for a lower magnetic state in r²SCAN, but in the hybrids only at saddles with a narrow gap. \"HSE06, relaxed\" is no single point, but has each structure converged again in HSE06. At each charge DFT relaxed starting structures about the site, and for a full shell that stayed there a learned potential proposed more. The lowest form at the site was taken, which needn't be the lowest in the cell. Where hops were searched, it then settled, step by step, into any lower minimum that it reaches with its electrons kept, either over less than 0.2 eV or, if that minimum is no hop away, by a way no higher than its lowest hop. Values are for the settled form unless they say otherwise. Only forms with the H on metal were searched, and a hydroxyl beside trapped electrons may lie lower. Further electrons count as the defect's if a metal within 4.2 Å of the H has a good share of them, so their trap may be a new bond beside it. Some starts at −1 moved metals or an O by 1 to 3 Å to make room for one, and how fast such a form arises is unknown. The learned potential followed up only the first round of those starts, and only where that gave a new or lower form. A hop moves an O or H by over 1.5 Å to another site, or changes what an H is bonded to. It keeps any trapped electrons at every minimum and saddle on its way, and in r²SCAN has a barrier back of at least 0.15 eV. Its barrier is r²SCAN's highest saddle over the start, with no zero-point energy or correction for images. Where it has several, those within 0.1 eV of that one were tested too, and some lower ones, as where its prefactor is large. Its rate adds the waiting time over any of them that lengthens the wait by a quarter or more in some method. An untested one may still be the slowest. A rate is along that one way, and counts no time in any minimum but the start. A hop's end may fall further. A single hop may be undone, so these aren't the activation energies of diffusion. Climbing-image nudged elastic bands (NEBs) ran towards the likeliest neighbouring minima. A saddle was sought at each hump, and any that converged was relaxed down both sides, until saddles, or NEBs with no hump, joined the two ends, or a few rounds had run. The lowest hops found are given, with each sort of end in turn. Rates are from harmonic transition-state theory with quantum modes and no thermal expansion, times Skodje and Truhlar's tunnelling factor for a parabolic barrier. A prefactor is one saddle's rate divided by exp(−barrier/kT), so it includes the zero-point energy, which the barrier leaves out. Every method's rate has r²SCAN's prefactor, in which any other mode within 15 cm⁻¹ of zero counts as 15. The modes are the whole cell's, at the lower cutoff. Structures and charges are r²SCAN's. In, Ga and Zn count as bonded to O within 2.65, 2.35 and 2.5 Å, and to H within 2.45, 2.2 and 2.25. A bond to O is broken or made if it passes that by 0.15 Å on both sides. Coordinates are in Å from the O, the vacant site, the H or the middle of two H.", "film's_making": "The film is modelled by 7 cubic, periodic and stoichiometric cells of 174 atoms, with no surface and no hydrogen of their own. A learned potential cooled each from a melt, at 30 K/ps from 1,900 to 700 K, at no pressure. Most compositions were cooled more slowly, but those like this one then tend to crystallise. 1 more of this film's cells was dropped for beginning to crystallise. r²SCAN relaxed the cells to zero pressure, though a cube keeps a shear stress of about 1 GPa, and aged them: it put a vacancy (neutral, and +2) or a proton at each O, or a hydride beside each metal atom, relaxed, undid that and relaxed again, and kept any form that was over 0.04 eV lower with no O–O or metal–metal bond. A wider search can still find lower ones. A sputtered or ALD film isn't made so, and its structure may differ.", "known_errors": "At 34 sites r²SCAN's search was repeated with twice the effort and another seed. Of their 50 lowest barriers, 37 stayed within 0.05 eV. The rest moved by a median of 24%, and three several-fold, mostly as the defect began in another form. At the full cutoff and with opposite finite differences, 12 hops' r²SCAN prefactors moved by 0.08 of a decade (root mean square; 20%), but the harmonic approximation itself wasn't tested. Converged again in cells eight times as large, in r²SCAN at the lower cutoff, 61 barriers moved by 0.10 eV (root mean square; 12% of their mean), and most where the defect rearranges the film widely. Nine more had saddles whose filled level lay over r²SCAN's conduction edge or within 0.3 eV of it, and at least four of those ionised. Even with their electrons kept at the defect, the nine fell by 25% on average (17% in HSE06 at those structures), and two by over 75%. At the same structures, 31 r²SCAN barriers differed in VASP by 0.05 eV (root mean square; 6%). Against the RPA at the same structures, 36 barriers of defects with H were on average 12% lower in r²SCAN, and 7 to 8% in HSE06 and DD-PBE0, while HISS's scattered by 12%. For 24 of bare vacancies, the root mean square difference was 5% in HSE06 and DD-PBE0, 10% in r²SCAN and 14% in HISS.", "lab_check": "We found no measured barrier or rate that is known to be this defect's, so these values are unchecked. Models of films' anneals and transistors' drift that were built on like calculations have missed their tests against measurements.", "cell": {"atoms": "In60 Zn12 O102", "side_Å": 13.24, "film's_density_g/cm³": 6.63}, "site": "cell 6, site 158 (InZn2), an O that was chosen at random, apart from its cell's others", "charges": [{"charge": "+1", "start": {"vacant_O_site_in_the_perfect_film": {"its_metals_(and_how_many_O_each_has)": "Zn at 1.87 Å (4 O), Zn at 1.91 Å (4 O), In at 2.03 Å (6 O)", "Bader_charge_e": -1.27, "electron's_potential_energy_over_the_mean_at_O_eV": 0.28}, "hydrogen_is": "H on metal", "hydrogen": [{"nearest_O_Å": 2.875, "its_metals": "Zn at 1.77 Å (3 O), Zn at 1.95 Å (3 O), In at 1.97 Å (5 O)", "Bader_charge_e": -0.47}]}, "search": "63 relaxations at neighbouring places, 36 NEBs and 45 saddles", "ionising": "It can give electrons to the conduction band, as it becomes a hydroxyl. In r²SCAN the lowest such way found has its top 1.33 eV over the start. That is only an upper bound, and has no rate, since the band lies well over its true edge at this k-point. That way is lower than any hop that was found at this charge, so in r²SCAN it would probably ionise first.", "hops": [{"hop": "from H on metal to a hydroxyl", "saddles_on_the_way": 2, "H_moves_Å": [2.47], "film's_change": {"furthest_move": "Zn by 1.27 Å", "move_over_0.5_Å": "1 Zn and 3 O", "bonds_broken": "2 In–O and 1 Zn–O", "bonds_made": "3 In–O and 1 Zn–O"}, "saddle": {"its_unstable_mode_moves_most": "H", "hydrogen": [{"nearest_O_Å": 1.555, "its_metals": "Zn at 1.81 Å (3 O), In at 2.18 Å (5 O)", "Bader_charge_e": -0.08}], "atoms_within_3.5_Å_of_the_moving_H_xyz": "H 0.00 0.00 0.00; O 0.83 0.82 -1.03; Zn -1.66 -0.70 -0.17; In -0.49 0.46 2.07; O -0.28 2.33 1.09; O -2.36 0.96 -0.87; In 2.01 -1.07 -1.56; In -0.84 2.56 -0.90; In 2.30 1.80 0.42; Zn 0.75 -2.66 1.26; O 1.68 0.86 2.41; O 3.08 -0.20 0.14; O 1.52 -2.75 -0.52; O -2.11 -2.22 -1.22", "imaginary_wavenumber_cm⁻¹": 1190}, "end": {"hydrogen_is": "a hydroxyl", "hydrogen": [{"nearest_O_Å": 0.966, "next_O_Å": 2.33, "between_those_O_Å": 3.29, "nearest_O's_metals": "In at 2.22 Å (6 O), In at 2.33 Å (6 O), In at 2.44 Å (7 O)", "Bader_charge_e": 0.56}], "trapped_electrons": {"of_the_highest_filled_level": "Zn with 3 O has 14% (and gains 0.42 e), In with 5 O has 13% (and gains 0.53 e), Zn with 3 O has 10% (and gains 0.25 e)", "closest_of_those_metals": "Zn–In at 2.67 Å, against 3.14 in the perfect film"}}, "end_over_the_start_eV": {"r²SCAN": -0.06, "HSE06": -0.11, "DD-PBE0": -0.11, "HISS": 0.04, "HSE06, relaxed": -0.13}, "barrier_eV": {"r²SCAN": 1.39, "HSE06": 1.52, "DD-PBE0": 1.52, "HISS": 1.84, "HSE06, relaxed": 1.52}, "barrier's_range_across_methods": {"eV": 0.45, "percent_of_their_mean": 29}, "zero-point_change_eV": -0.08, "rates": {"100 °C": {"prefactor_THz": 320.0, "log10_of_the_rate_per_second": {"r²SCAN": -4.3, "HSE06": -6.1, "DD-PBE0": -6.1, "HISS": -10.4, "HSE06, relaxed": -6.0}, "range_in_decades": 6.1, "H's_rate_over_D's": 3.0}, "250 °C": {"prefactor_THz": 120.0, "log10_of_the_rate_per_second": {"r²SCAN": 0.7, "HSE06": -0.6, "DD-PBE0": -0.6, "HISS": -3.6, "HSE06, relaxed": -0.5}, "range_in_decades": 4.3, "H's_rate_over_D's": 2.0}, "400 °C": {"prefactor_THz": 85.0, "log10_of_the_rate_per_second": {"r²SCAN": 3.5, "HSE06": 2.5, "DD-PBE0": 2.5, "HISS": 0.1, "HSE06, relaxed": 2.6}, "range_in_decades": 3.4, "H's_rate_over_D's": 1.7}}}, {"hop": "from H on metal to a hydroxyl", "saddles_on_the_way": 1, "H_moves_Å": [2.54], "film's_change": {"furthest_move": "O by 1.25 Å", "move_over_0.5_Å": "2 O", "bonds_broken": "3 In–O", "bonds_made": "2 In–O"}, "saddle": {"its_unstable_mode_moves_most": "H", "hydrogen": [{"nearest_O_Å": 1.525, "its_metals": "Zn at 1.82 Å (3 O), In at 1.84 Å (4 O)", "Bader_charge_e": -0.08}], "atoms_within_3.5_Å_of_the_moving_H_xyz": "H 0.00 0.00 0.00; O -0.49 -0.30 1.41; Zn 0.98 -1.04 -1.13; In -0.04 1.78 -0.46; O -0.42 -2.24 -0.65; O 2.72 -1.16 -0.17; In -1.89 1.15 2.13; O 2.17 2.17 0.08; In -1.72 -2.12 1.41; O -2.19 2.25 -0.11; O -0.23 2.79 1.49; In 0.46 -0.65 3.29", "imaginary_wavenumber_cm⁻¹": 1075}, "end": {"hydrogen_is": "a hydroxyl", "hydrogen": [{"nearest_O_Å": 1.001, "next_O_Å": 1.64, "between_those_O_Å": 2.61, "nearest_O's_metals": "In at 2.22 Å (5 O), In at 2.24 Å (6 O), In at 2.27 Å (6 O)", "Bader_charge_e": 0.63}], "trapped_electrons": {"of_the_highest_filled_level": "In with 4 O has 18% (and gains 0.72 e), Zn with 3 O has 12% (and gains 0.34 e), Zn with 3 O has 8% (and gains 0.18 e)", "closest_of_those_metals": "In–Zn at 2.81 Å, against 3.27 in the perfect film"}}, "end_over_the_start_eV": {"r²SCAN": 0.21, "HSE06": 0.13, "DD-PBE0": 0.12, "HISS": 0.26, "HSE06, relaxed": 0.07}, "barrier_eV": {"r²SCAN": 1.4, "HSE06": 1.42, "DD-PBE0": 1.42, "HISS": 1.6, "HSE06, relaxed": 1.41}, "barrier's_range_across_methods": {"eV": 0.21, "percent_of_their_mean": 14}, "zero-point_change_eV": -0.04, "rates": {"100 °C": {"prefactor_THz": 54.0, "log10_of_the_rate_per_second": {"r²SCAN": -5.1, "HSE06": -5.4, "DD-PBE0": -5.5, "HISS": -7.9, "HSE06, relaxed": -5.3}, "range_in_decades": 2.8, "H's_rate_over_D's": 2.5}, "250 °C": {"prefactor_THz": 31.0, "log10_of_the_rate_per_second": {"r²SCAN": 0.0, "HSE06": -0.2, "DD-PBE0": -0.2, "HISS": -2.0, "HSE06, relaxed": -0.1}, "range_in_decades": 2.0, "H's_rate_over_D's": 1.8}, "400 °C": {"prefactor_THz": 25.0, "log10_of_the_rate_per_second": {"r²SCAN": 2.9, "HSE06": 2.8, "DD-PBE0": 2.7, "HISS": 1.4, "HSE06, relaxed": 2.8}, "range_in_decades": 1.5, "H's_rate_over_D's": 1.6}}}, {"hop": "H moves among the metals", "saddles_on_the_way": 1, "H_moves_Å": [3.27], "film's_change": {"furthest_move": "O by 1.18 Å", "move_over_0.5_Å": "1 O and 1 Zn", "bonds_made": "1 In–O and 2 Zn–O"}, "saddle": {"its_unstable_mode_moves_most": "H", "hydrogen": [{"nearest_O_Å": 2.431, "its_metals": "In at 2.15 Å (5 O), In at 2.33 Å (5 O), In at 2.43 Å (5 O)", "Bader_charge_e": -0.47}], "atoms_within_3.5_Å_of_the_moving_H_xyz": "H 0.00 0.00 0.00; In -0.86 -1.85 0.67; In 0.79 2.08 -0.67; O 0.96 1.66 1.49; In -1.19 1.35 1.64; O 0.38 -2.12 -1.24; O -2.37 -0.32 1.24; O -1.31 2.51 -0.54; In 1.29 -0.17 2.64; Zn 2.08 -1.55 -1.69; O 0.35 -2.11 2.47; O -2.36 -2.15 -0.91; In -3.34 -0.20 -0.65", "imaginary_wavenumber_cm⁻¹": 381}, "end": {"hydrogen_is": "H on metal", "hydrogen": [{"nearest_O_Å": 2.359, "its_metals": "In at 1.85 Å (6 O), In at 2.12 Å (5 O), In at 2.40 Å (5 O)", "Bader_charge_e": -0.45}]}, "end_over_the_start_eV": {"r²SCAN": 1.47, "HSE06": 1.4, "DD-PBE0": 1.41, "HISS": 1.38, "HSE06, relaxed": 1.38}, "barrier_eV": {"r²SCAN": 1.71, "HSE06": 1.7, "DD-PBE0": 1.71, "HISS": 1.78, "HSE06, relaxed": 1.7}, "barrier's_range_across_methods": {"eV": 0.08, "percent_of_their_mean": 5}, "zero-point_change_eV": -0.05, "rates": {"100 °C": {"prefactor_THz": 10.0, "log10_of_the_rate_per_second": {"r²SCAN": -10.0, "HSE06": -10.0, "DD-PBE0": -10.0, "HISS": -11.1, "HSE06, relaxed": -10.0}, "range_in_decades": 1.1, "H's_rate_over_D's": 1.9}, "250 °C": {"prefactor_THz": 7.4, "log10_of_the_rate_per_second": {"r²SCAN": -3.6, "HSE06": -3.5, "DD-PBE0": -3.6, "HISS": -4.3, "HSE06, relaxed": -3.5}, "range_in_decades": 0.8, "H's_rate_over_D's": 1.6}, "400 °C": {"prefactor_THz": 6.4, "log10_of_the_rate_per_second": {"r²SCAN": 0.0, "HSE06": 0.1, "DD-PBE0": 0.0, "HISS": -0.5, "HSE06, relaxed": 0.1}, "range_in_decades": 0.6, "H's_rate_over_D's": 1.4}}}]}], "note_on_the_runs": "A run of rough relaxations has up to four, with the time of all and the steps of the longest.", "run_times": ["rough r²SCAN relaxations of a search, in our DFT code, 24 runs (174 atoms): 417 to 2,359 s each on 4 vCPUs (AMD EPYC, Intel Xeon).", "rough r²SCAN bands, with their saddles and descents, in our DFT code, 30 runs (174 atoms): 109 to 2,626 s each on 8 vCPUs (AMD EPYC, Intel Xeon).", "rough r²SCAN bands, with their saddles and descents, in our DFT code, 6 runs (174 atoms): 1,422 to 5,296 s each on 4 vCPUs (AMD EPYC, Intel Xeon).", "r²SCAN saddle search and single point, in our DFT code, 4 runs (174 atoms): 316 to 783 s each on 8 vCPUs (Intel Xeon).", "single points in HSE06, DD-PBE0, HISS, with the search for lower states, in our DFT code, 6 runs (174 atoms): 43 to 67 s each on one H100.", "HSE06 saddle search and single point, in our DFT code, 3 runs (174 atoms): 31 to 45 s each on one H100.", "r²SCAN relaxation and single point, in our DFT code, 3 runs (174 atoms): 205 to 2,456 s each on 8 vCPUs (AMD EPYC, Intel Xeon).", "HSE06 relaxation and single point, in our DFT code, 3 runs (174 atoms): 25 to 33 s each on one H100.", "the whole cell's rough r²SCAN force constants, by finite differences, in our DFT code, 4 runs (174 atoms): 221 to 273 s each on one H100."]}